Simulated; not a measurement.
{"formula": "Fr2NaAcBr6", "space_group": "Fm-3m", "property": "effective masses", "method": {"name": "r²SCAN+rVV10 without spin–orbit coupling or phonons, as the bare bands' conductivity masses, averaged over each edge's carriers at 300 K", "program": "The DFT code and BoltzTraP2 26.3.1", "known_error": "In our tests against HSE06 with spin–orbit coupling, r²SCAN's mean masses were 8% off for the electrons of 12 semiconductors and 13% off for the holes of nine, which were mostly too light."}, "notes": ["The distance to the next band is the least at one k-point, among the states within 0.1 eV of the edge.", "Spin–orbit coupling on its heavy atoms can change the masses markedly.", "Spin–orbit coupling splits a degenerate valence top, and in our tests on nine cubic crystals made the holes' density-of-states mass 1.8 times lighter.", "The remaining notes are on the crystal's structure and ground state.", "Nearly all the compounds of Fr from which the hull is built are copies of like elements' compounds, so a missing competing phase is likelier than usual.", "The gap of a halide in r²SCAN+rVV10 is typically 25 to 35% too narrow, by our tests."], "values": {"electron_mass_mₑ": 0.33, "electron_density_of_states_mass_mₑ": 0.33, "effective_density_of_conduction_states_at_300_K_per_cm3": 4.8e+18, "conduction_bottom_at": "Γ", "distance_to_the_next_conduction_band_eV": 0.51, "hole_mass_mₑ": 2.1, "hole_density_of_states_mass_mₑ": 8.2, "effective_density_of_valence_states_at_300_K_per_cm3": 5.9e+20, "valence_top_at": "Γ", "distance_to_the_next_valence_band_eV": 0.0}, "structure": {"cell": {"a": 11.659}, "sites": [["Fr", "8c", 0.25, 0.25, 0.25], ["Na", "4a", 0, 0, 0], ["Ac", "4b", 0.5, 0.5, 0.5], ["Br", "24e", 0.2437, 0, 0]], "relaxed_in": "r²SCAN+rVV10", "starting_structure": "a guess, made by putting other elements into another crystal's structure, with its cell estimated from like compounds, by learned potentials and a fit to DFT's volumes"}, "ground_state": {"method": "r²SCAN+rVV10", "program": "dft", "energy_above_hull_meV_per_atom": 33, "magnetic_order": "none"}, "notes_on_the_results": {"notes": ["Three bands meet at the valence top, to within 5 meV."]}, "run_times": {"this_property": ["r²SCAN+rVV10 single point with band energies, 2 runs (10 atoms, 3×3×3 k-mesh): 13 s (bands at 10 k-points) and 14 s (bands at 1 k-point) on 4 vCPUs (AMD EPYC).", "r²SCAN+rVV10 single point with band energies, 5 runs (10 atoms, 3×3×3 k-mesh): from 13 s (bands at 39 k-points) to 63 s (bands at 320 k-points) on 16 vCPUs (Intel Xeon), summing to 2.8 min.", "BoltzTraP2, band interpolation and Boltzmann transport (10 atoms, 7 bands, 238 irreducible k-points): 6 s on 4 vCPUs (AMD EPYC).", "Together these used 47 vCPU-minutes."]}}